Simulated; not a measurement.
{"reaction": "WBr5 + Zn(C2H5)2 → W(C2H5)Br4 + Zn(C2H5)Br", "what": "Exchange of ligands in the gas: Br on W changes places with C2H5 on the Zn of Zn(C2H5)2.", "about": "One reaction of two uncharged molecules in the gas. The first is a precursor for atomic layer or chemical vapour deposition, a fragment of one or the product of its earlier exchanges, and the other a co-reactant, etchant, by-product or radical that it may meet. Such reactions run where doses overlap, and are only analogues of those on a surface. The reaction was listed by rule, so the same pair may react faster in another way, and its molecules may never have been made. Each is taken as a monomer, though some, such as BH3 and many of Al's, dimerise. Formulas show which atoms are joined, and no multiple bonds.", "method": {"program": "PySCF 2.15.1, in Gaussian basis sets with density fitting. Elements beyond Kr have scalar-relativistic core potentials, and lighter ones no relativity.", "search": "The learned potential OrbMol-v2 searched each molecule's shapes, conformers and spins. It sought the path from random guesses with the bonds half made, and by drawing the free molecules together, and followed each saddle down on both sides. Isomers of one complex are taken to interconvert freely.", "structures": "The lowest few forms of each molecule and the lowest path's saddles were relaxed in ωB97X-D3(BJ), in def2-TZVP with def2-SVP on C and H. So were that path's intermediates, and the reactants' complex and the deepest one where the potential binds them by over 34 kJ/mol, in one whole spin. That functional also gave the harmonic vibrations (by finite differences), the dipoles, the Mayer bond orders and the Hirshfeld charges, whose free atoms are spherical, spin-restricted Hartree–Fock ones. A structure that is marked as repeated is ωB97X-V's instead, as are its vibrations.", "energies": "Single points on those structures in def2-TZVPD, with no counterpoise correction. ωB97M-V is the main method, and each molecule has the spin that is lowest in it. Open shells are unrestricted, and so is a singlet saddle, pair's complex or molecule with a partly filled d shell, where ωB97X-D3(BJ) finds that lower. Those states were tested for stability only in that functional, from which the others start. The d⁰ molecules of Cr, Ru and Os were tested too, unless a doubt says otherwise, but are taken as open shells only where all four functionals prefer that by 8 kJ/mol or more, since exact exchange favours it. Other singlet molecules are restricted and untested. r²SCAN has no exact exchange, and usually puts barriers too low. Spin–orbit coupling is left out, but for the levels of free O, OH and halogen atoms, which are from separate first-order PBE0 runs in our DFT code.", "thermal_terms": "Ideal gases at 1 bar, of rigid rotors with unscaled harmonic vibrations, each in one conformer. The entropy of modes under about 100 cm⁻¹ is damped by Grimme's formula. All the methods share these terms.", "rates": "Transition-state theory from the free reactants over each saddle, with Eckart's tunnelling. That is in series with their meeting, as hard spheres 5 Å across, and with the products' parting, by detailed balance with such a meeting (or for a single product, with its falling apart at kT/h). They're forward rates, in the limit of high pressure, with any complex in a steady state. An error of 10 kJ/mol changes one eightfold at 300 °C. The shared entropies' error can be tenfold too, and isn't in the spread."}, "known_errors": ["Against measurements on small molecules, ωB97M-V missed three of our five marks. Its reaction enthalpies are off by 7 kJ/mol on average (8%) in 27 cases with no transition metal, which passed, and by 20 (24%) in 14 with one, which missed. Its 16 rates of abstraction are off threefold on average, which passed. Its 12 other rates are off twentyfold, and their changes between like cases by 106%, which missed. The worst are its only two of transition metals: Ti(NMe2)4 with NH3 is ten million times too slow, for no known reason, and Fe(CO)4 with H2, which changes spin, 20,000 times too fast. Its 20 activation energies are off by 7 kJ/mol (42%), which missed. In that order CCSD(T), which lacks that Ti case, is off by 6%, 16%, elevenfold, eightfold and 21%. Four more cases have no calculated rate. Nearly all the rates are of silanes and germanes, and none is of Mo, W, Ru, Rh or Ir, nor of an exchange between centres, a silylation, an addition to an oxo or a transfer of O.", "In 47 random cases with a rate, most of them small, a separate search from other random starts gave one over ten times higher in 1 (2%), by 300,000 times, and over ten times lower in 2.", "DFT refines only the potential's lowest saddle for a stage, unless that fails. "], "molecules": {"WBr5": {"spin": "doublet", "reacting_bonds": ["W–Br 2.39 Å, order 1.20"], "charges_e": ["W +0.39"], "dipole_D": 1.19, "symmetry_number": 2}, "Zn(C2H5)2": {"spin": "singlet", "reacting_bonds": ["Zn–C 1.96 Å, order 0.97"], "charges_e": ["Zn +0.48"], "dipole_D": 0.13, "symmetry_number": 2}, "W(C2H5)Br4": {"spin": "doublet", "reacting_bonds": ["W–C 2.10 Å, order 1.00"], "charges_e": ["W +0.41"], "dipole_D": 2.97, "symmetry_number": 1}, "Zn(C2H5)Br": {"spin": "singlet", "reacting_bonds": ["Zn–Br 2.24 Å, order 1.04"], "charges_e": ["Zn +0.48"], "dipole_D": 2.51, "symmetry_number": 1}}, "reaction_enthalpy_at_298_K_kJ_mol": {"ωB97M-V": -102.3, "PW6B95-D3(BJ)": -93.9, "PBE0-D3(BJ)": -94.2, "r²SCAN-D4": -86.4, "range": "15.9 kJ/mol, 17% of their mean size", "signs": "agree"}, "of_which_zero_point_kJ_mol": 3.8, "reaction_entropy_at_298_K_J_mol_K": -14.2, "ωB97M-V_reaction_free_energy_at_1_bar_kJ_mol": {"100 °C": -97.4, "200 °C": -96.7, "300 °C": -96.1, "400 °C": -95.5}, "paths": [{"whole_spin": "doublet", "tries": 176, "path": "The lowest found. A lower one may exist.", "stages": [{"repeated": "So it was repeated in ωB97X-V, which gave any structure and vibrations here.", "saddle_between": "the reactants' complex and the products' complex, by descents in DFT", "imaginary_mode_cm-1": "96i", "enthalpy_over_the_free_reactants_at_298_K_kJ_mol": {"ωB97M-V": -30.3, "PW6B95-D3(BJ)": -38.6, "PBE0-D3(BJ)": -32.9, "r²SCAN-D4": -33.3, "range": "8.3 kJ/mol, 25% of their mean size", "signs": "agree"}, "of_which_zero_point_kJ_mol": -0.5, "entropy_at_298_K_J_mol_K": -196.8, "parting": ["W–Br 2.49 Å, order 0.99", "Zn–C 1.99 Å, order 0.81"], "forming": ["W–C 2.96 Å, order 0.22", "Zn–Br 2.90 Å, order 0.12"], "other_bonds_between_the_two": ["W–H 2.23 Å, order 0.15"], "charge_on_the_first_reactants_atoms_e": 0.06, "spin_on_them": 0.99, "structure_Å": "W 0.00 0.00 0.00; Br -2.22 -0.31 -1.08; Br 1.07 -0.93 -2.04; Br 0.29 2.28 -0.46; Br -1.16 0.15 2.15; Br 2.09 -0.45 1.19; Zn -0.95 -2.94 -1.49; C -1.49 -3.54 -3.27; H -2.26 -4.33 -3.17; H -0.61 -4.05 -3.72; C -1.98 -2.44 -4.22; H -2.91 -1.97 -3.85; H -1.24 -1.64 -4.35; H -2.21 -2.84 -5.23; C -0.49 -2.88 0.45; H -0.01 -2.01 0.97; H 0.35 -3.60 0.55; C -1.69 -3.29 1.32; H -2.53 -2.58 1.22; H -1.44 -3.35 2.39; H -2.08 -4.28 1.01"}]}], "rates": {"°C": [100, 200, 300, 400], "log10_rate_constant_cm3_per_molecule_and_s": {"ωB97M-V": [-12.6, -13.4, -13.9, -14.2], "PW6B95-D3(BJ)": [-11.4, -12.5, -13.1, -13.6], "PBE0-D3(BJ)": [-12.2, -13.1, -13.7, -14.0], "r²SCAN-D4": [-12.2, -13.1, -13.6, -14.0], "range": [1.2, 0.9, 0.8, 0.6]}, "ωB97M-V_log10_chance_per_collision": [-2.9, -3.8, -4.3, -4.7], "ωB97M-V_limited_at_300_°C_by": "a saddle", "ωB97M-V_tunnelling_factor_at_the_highest_saddle": [1.0, 1.0, 1.0, 1.0]}, "doubts": ["An open 5d shell has strong spin–orbit coupling, which is left out, and can move these energies by tens of kJ/mol.", "Some of these results are doubtful; see the notes after them."], "notes_on_the_results": {"doubts": ["Its highest saddle lies below the free reactants in electronic energy, where transition-state theory overstates the rate. No barrier was sought on the way into the complex before it."]}, "run_times": ["search over shapes, conformers and spins, with the learned potential OrbMol-v2, 4 runs (6 to 15 atoms): 16 to 34 s each on 4 vCPUs (AMD EPYC).", "ωB97X-D3(BJ) relaxations and vibrations, and single points in four functionals, in PySCF (6 atoms): 6,955 s on 16 vCPUs (AMD EPYC).", "ωB97X-D3(BJ) relaxations and vibrations, and single points in four functionals, in PySCF, 2 runs (12 to 15 atoms): 303 to 6,889 s each on 8 vCPUs (AMD EPYC).", "ωB97X-D3(BJ) relaxations and vibrations, and single points in four functionals, in PySCF (9 atoms): 320 s on 4 vCPUs (AMD EPYC).", "search for a reaction's path, with the learned potential OrbMol-v2, 2 runs (21 atoms): 359 to 423 s each on 16 vCPUs (Intel Xeon).", "a saddle search in PySCF, with no result as it passed its time limit: 60,004 s on 32 vCPUs (Intel Xeon).", "ωB97X-D3(BJ) saddle search and vibrations, and single points in four functionals, in PySCF (21 atoms): 53,492 s on 60 vCPUs (Intel Xeon).", "ωB97X-V saddle search and vibrations, and single points in four functionals, in PySCF (21 atoms): 31,761 s on 32 vCPUs (AMD EPYC).", "ωB97X-D3(BJ) relaxation of a complex, its vibrations, and single points in four functionals, in PySCF, 2 runs (21 atoms): 8,202 to 32,529 s each on 32 vCPUs (AMD EPYC, Intel Xeon).", "ωB97X-V relaxation of a complex, its vibrations, and single points in four functionals, in PySCF (21 atoms): 14,177 s on 32 vCPUs (AMD EPYC)."]}